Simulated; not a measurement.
{"formula": "ZrMn3Ni12", "space_group": "P4/mmm", "property": "orbital make-up of the electronic states", "method": {"name": "r²SCAN, with Löwdin's projections of the states", "program": "our DFT code", "known_error": "In our tests on 61 crystals, our DFT code and VASP agreed within 0.05 eV on a centre and 1 point on a share nine times in ten, but another choice of orbitals often changes a share by 10 to 60% of itself, and typically moves a centre by 0.1 eV, or by 0.3 for an early metal's d and 0.7 for a metal's p."}, "notes": ["Our DFT code projects the states on free atoms' orbitals, made orthogonal by Löwdin's method, and our own script averages over energy, so counts and shares are approximate.", "A shell's centre is the mean energy of the middle 80% of its filled states, over all its element's atoms, and its marks are the means around their 10% and 90% points. Its count includes its share of the bonds, so a formally empty shell has one too.", "Energies are from the Fermi level, and states are counted down to −12 eV, or −17 for Zr 4d. A shell may have gaps between its marks, so its centre is a mean and needn't be a level. Weight in a distant band can pull a mark far out, and the centre too.", "Densities of states are of both spins, and are converged to about 5%, except beside narrow peaks and in dips. Those at the Fermi level are averaged over about 0.1 eV, so beside a steep edge they take in its tail.", "The rest of the states lies in shells that aren't named, such as most elements' outer s, or in no orbital, as between the atoms. Most metals' empty p shells aren't projected on, so their neighbours' counts and shares take in part of that weight.", "The remaining notes are on the crystal's structure and ground state.", "r²SCAN can give a metal moments that are too large, or that the real one lacks, and can choose the wrong order."], "caution": "The crystal's structure or ground state is in some doubt; see the notes after the results.", "values": {"filled_shells": {"Zr 4d": {"electrons_per_atom": 3.3, "centre_eV": -3.24, "lower_mark_eV": -5.0, "upper_mark_eV": -1.1}, "Mn 3d": {"electrons_per_atom": 5.7, "centre_eV": -2.61, "lower_mark_eV": -4.6, "upper_mark_eV": -0.8}, "Ni 3d": {"electrons_per_atom": 8.8, "centre_eV": -2.12, "lower_mark_eV": -3.9, "upper_mark_eV": -0.8}}, "states_at_the_fermi_level_per_eV_per_atom": 0.44, "mean_states_per_eV_per_atom_in_ranges_from_the_fermi_level": {"−1.5 to 0 eV": 1.8, "−0.3 to 0 eV": 0.46, "0 to 0.3 eV": 0.6, "0 to 1.5 eV": 0.47}, "shares_at_the_fermi_level_percent": {"Ni 3d": 71, "Mn 3d": 8, "Zr 4d": 4, "the rest": 18}, "states_at_the_fermi_level_per_eV_per_atom_of_its_element": {"Zr 4d": 0.25, "Mn 3d": 0.18, "Ni 3d": 0.41}}, "structure": {"cell": {"a": 3.605, "c": 14.28}, "sites": [["Zr", "1a", 0, 0, 0], ["Mn", "1b", 0, 0, 0.5], ["Mn", "2g", 0, 0, 0.2573], ["Ni", "1c", 0.5, 0.5, 0], ["Ni", "1d", 0.5, 0.5, 0.5], ["Ni", "2h", 0.5, 0.5, 0.255], ["Ni", "4i", 0, 0.5, 0.1342], ["Ni", "4i", 0, 0.5, 0.3781]], "relaxed_in": "r²SCAN", "starting_structure": "a guess, made by putting other elements into a known structure and scaling its cell"}, "ground_state": {"method": "r²SCAN", "program": "our DFT code", "energy_above_hull_meV_per_atom": 28, "magnetic_order": "ferromagnetic", "kind_of_order_is_decided_in_this_method": false}, "notes_on_the_results": {"notes": ["Within 1.5 eV of the Fermi level the density of states, per eV and atom and averaged over about 0.1 eV, is highest (2.74) at −1.40 eV. Within 1.5 eV of the Fermi level it is lowest (0.22) at +1.00 eV.", "The remaining notes are on the crystal's structure and ground state.", "The magnetic order is undecided, since the lowest states are too close to rank with confidence."]}, "run_times": {"this_property": ["Our DFT code, r²SCAN single point with density of states (16 atoms, 300 k-points, 1,620-point k-mesh for the density of states, spin-polarised): 52 s on 16 vCPUs (AMD EPYC)."]}}